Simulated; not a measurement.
{"series": "Local modes of Al_Zr–N_O in monoclinic ZrO₂, by charge", "what_changes": "the charge", "about": "These values are gathered from the members' own records, and the series may have further members that aren't given here. A pair of members is compared in the methods that have both. The methods disagree on it if two put it in opposite orders, each by more than any stated margin, and it's otherwise too close to tell if one is within that margin. Signs are counted likewise. A percentage is null where the mean size is within the margin. Agreement between methods doesn't show that they're right.", "quantities": [{"quantity": "the harmonic wavenumber of the highest local vibrational mode of the defect's light atoms and their neighbours, in cm⁻¹", "methods_and_checks": ["Plane-wave PAW DFT in VASP, by finite displacements, in cells of 64 to 224 sites. Each method relaxes the defect itself, on one fixed lattice. A mode counts as local only outside the host's phonon bands, so a defect with none may still vibrate faster than one whose mode lies in a gap between them. Another method's value is for the mode that is highest in r²SCAN, though it may not be that method's own highest. It's r²SCAN's value times their ratio, which may be from a smaller cell or fewer k-points. A small v is a vacancy. For modes of heavier atoms, r²SCAN passed a check against 45 measured lines in semiconductors, with none in an oxide. It found no mode for one. Its harmonic values of the rest were 2.0% off on average and 9% at worst, and its changes between defects in one host were 8% off, with the right sign in 269 of the 270 that were over 3%. HSE06 was about 2% off, and PBEsol and RPBE 3 to 4% too low."], "members": [{"member": "+2", "note": "In r²SCAN it lies 22% above the host's phonon bands. The light atom with the largest share is N (56%), which is nearest to O at 1.42 Å and O at 1.46 Å.", "r²SCAN": 985.0, "HSE06": 1040.0, "PBEsol": 977.0, "RPBE": 956.0}, {"member": "+3", "note": "In r²SCAN it lies 55% above the host's phonon bands. The light atom with the largest share is N (57%), which is nearest to O at 1.30 Å and O at 1.36 Å.", "r²SCAN": 1249.0, "HSE06": 1320.0, "PBEsol": 1217.0, "RPBE": 1204.0}], "agreement": {"margin": 10.0, "all methods": {"on_each_member's_sign": {"agree": 2, "disagree": 0}, "on_each_pair's_order": {"agree": 1, "disagree": 0}}, "HSE06 against r²SCAN": {"on_each_member's_sign": {"agree": 2, "disagree": 0}, "on_each_pair's_order": {"agree": 1, "disagree": 0}, "mean_difference": 63.0, "mean_absolute_difference_as_percent_of_the_mean_size": 5.6, "mean_absolute_difference_in_changes_between_members_as_percent_of_their_mean_size": 6.1}, "PBEsol against r²SCAN": {"on_each_member's_sign": {"agree": 2, "disagree": 0}, "on_each_pair's_order": {"agree": 1, "disagree": 0}, "mean_difference": -20.0, "mean_absolute_difference_as_percent_of_the_mean_size": 1.8, "mean_absolute_difference_in_changes_between_members_as_percent_of_their_mean_size": 9.1}, "RPBE against r²SCAN": {"on_each_member's_sign": {"agree": 2, "disagree": 0}, "on_each_pair's_order": {"agree": 1, "disagree": 0}, "mean_difference": -37.0, "mean_absolute_difference_as_percent_of_the_mean_size": 3.3, "mean_absolute_difference_in_changes_between_members_as_percent_of_their_mean_size": 6.1}}}]}